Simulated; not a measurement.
{"formula": "Pd2RhTe6", "space_group": "P-31m", "property": "Bader charges", "method": {"name": "r²SCAN+rVV10, with Bader's analysis of the density", "program": "our DFT code", "known_error": "In our tests on over 100 crystals, our DFT code's and VASP's mean charges of an element differed by 0.01 e in the median, and by about 0.3 e at most, in perchlorates, where our DFT code's match a calculation with all the electrons."}, "notes": ["A Bader charge is not an oxidation state: in a salt it's usually smaller, and in an alloy it also counts how the atoms share the space.", "Our own script averages the atoms' charges, and gives any maximum of the density on a bond between two like atoms of a non-metal or metalloid to those atoms.", "Electrons between the atoms, as in an electride, count as an atom's unless the density has a maximum there.", "The values leave out spin–orbit coupling."], "structure": {"cell": {"a": 6.968, "c": 5.204}, "sites": [["Pd", "2c", "1/3", "2/3", 0], ["Rh", "1a", 0, 0, 0], ["Te", "6k", 0.3266, 0, 0.2599]], "relaxed_in": "r²SCAN+rVV10", "starting_structure": "a guess, made by putting other elements into another crystal's structure, and relaxing or resizing it with learned potentials"}, "values": {"mean_charges_e": {"Pd": -0.17, "Rh": -0.2, "Te": 0.09}, "mean_basin_volumes_Å3": {"Pd": 18.3, "Rh": 17.7, "Te": 27.4}}, "ground_state": {"method": "r²SCAN+rVV10", "program": "our DFT code", "energy_above_hull_meV_per_atom": 0, "magnetic_order": "none"}, "run_times": {"this_property": ["Our DFT code, r²SCAN+rVV10 single point with Bader charges (9 atoms, 490 k-points): 34 s on 4 vCPUs (AMD EPYC)."]}}